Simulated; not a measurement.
{"formula": "PtB2S4O16", "space_group": "P-1", "property": "effective masses", "method": {"name": "r²SCAN+rVV10 without spin–orbit coupling or phonons, as the bare bands' conductivity masses, averaged over each edge's carriers at 300 K", "program": "The DFT code and BoltzTraP2 26.3.1"}, "notes": ["A carrier's mass is the harmonic mean over directions.", "The distance to the next band is the least at one k-point, among the states within 0.1 eV of the edge.", "A density-of-states mass gives the effective density of states at 300 K, and can lie under the conductivity mass where a band isn't parabolic.", "Spin–orbit coupling on its heavy atoms can change the masses markedly.", "Values are capped at 50 mₑ. A heavier mass is only rough, and the interpolation's noise can make it far too light.", "Coordinates of k are in the reciprocal axes of the conventional cell.", "The remaining notes are on the crystal's structure and ground state.", "In our tests on compounds of Rh, Ir, Pd, Pt or Au with oxygen or a halogen, the gap in r²SCAN+rVV10 was typically 30 to 50% narrower than HSE06's, which may itself be too wide.", "With spin–orbit coupling a gap in r²SCAN+rVV10 is usually too narrow, so it needn't be nearer the real one than the gap without."], "caution": "Some of these results are doubtful; see the notes after them.", "structure": {"cell": {"a": 5.354, "b": 7.218, "c": 7.866, "alpha": 73.12, "beta": 82.62, "gamma": 98.62}, "sites": [["Pt", "1a", 0, 0, 0], ["B", "2i", 0.0966, 0.2844, 0.4789], ["S", "2i", 0.0713, 0.4258, 0.7651], ["S", "2i", 0.2674, 1.031, 0.3193], ["O", "2i", 0.064, 0.0878, 0.2146], ["O", "2i", 0.1113, 0.4421, 0.3099], ["O", "2i", 0.1184, 0.749, 0.1127], ["O", "2i", 0.1704, 0.8197, 0.4523], ["O", "2i", 0.2068, 0.3709, 0.6076], ["O", "2i", 0.2757, 0.1589, 0.4433], ["O", "2i", 0.2608, 0.515, 0.8416], ["O", "2i", 0.5144, 1.0416, 0.2263]], "relaxed_in": "r²SCAN+rVV10", "starting_structure": "a guess, made by putting other elements into another crystal's structure, and relaxing or resizing it with learned potentials"}, "values": {"electron_mass_mₑ": "over 50", "electron_masses_by_direction_mₑ": {"at 13° from the normal to the ac plane": "over 50", "at 17° from c": "over 50", "at 17° from the normal to the bc plane": "over 50"}, "electron_mass_within_layers_mₑ": "over 50", "electron_density_of_states_mass_mₑ": 27, "effective_density_of_conduction_states_at_300_K_per_cm3": 3.5e+21, "conduction_bottom_at": "zone-boundary point k = (0.5, 0, 0.5)", "distance_to_the_next_conduction_band_eV": 2.25, "hole_mass_mₑ": 31, "hole_masses_by_direction_mₑ": {"along a": 10, "at 14° from [01−1]": "over 50", "at 7° from [011]": "over 50"}, "hole_mass_within_layers_mₑ": "over 50", "hole_density_of_states_mass_mₑ": 20, "effective_density_of_valence_states_at_300_K_per_cm3": 2.2e+21, "valence_top_at": "zone-boundary point k = (0.5, 0, 0)", "distance_to_the_next_valence_band_eV": 0.22}, "ground_state": {"method": "r²SCAN+rVV10", "program": "dft", "energy_above_hull_meV_per_atom": 6, "magnetic_order": "none"}, "notes_on_the_results": {"notes": ["Electrons, whose edge lies at the zone-boundary point k = (0.5, 0, 0.5): 57 mₑ at 13° from the normal to the ac plane, 120 at 17° from c and 1000 at 17° from the normal to the bc plane, with a harmonic mean of 110. Within the layers the mass runs from 57 mₑ at 12° from the normal to the ac plane to 120 at 4° from c, with a harmonic mean of 78. Their density-of-states mass, with all bands and valleys, is 26.9 mₑ. At the edge's own wavevector, the next band lies 3.62 eV higher. Among the states within 0.1 eV of the edge, that vertical distance falls to about 2.25 eV.", "The valence band comes within 0.02 eV of its top at the zone-boundary point k = (0.5, 0, 0.5) too.", "Holes, whose edge lies at the zone-boundary point k = (0.5, 0, 0): 10.5 mₑ along a, 570 at 14° from [01−1] and 2000 at 7° from [011], with a harmonic mean of 30.8. Within the layers the mass runs from 140 mₑ at 6° from [01−1] to 1900 along [011], with a harmonic mean of 270. Their band comes within 0.02 eV of that edge at the zone-boundary point k = (0.5, 0, 0.5), where the gap counts as direct. Their density-of-states mass, with all bands and valleys, is 20.0 mₑ. At the edge's own wavevector, the next band lies 0.29 eV lower. Among the states within 0.1 eV of the edge, that vertical distance falls to about 0.22 eV.", "The remaining notes are on the crystal's structure and ground state.", "The crystal's relaxation moved far from the starting structure."], "on_the_method": {"known_error": "We have no test on bands as narrow as its electrons' and holes', whose masses depend strongly on the functional, and whose real carriers often hop as small polarons."}}, "run_times": {"this_property": ["r²SCAN+rVV10 single point with band energies, 5 runs (23 atoms, 45 k-points): from 8 s (bands at 2 k-points) to 19 s (bands at 320 k-points) on 16 vCPUs (AMD EPYC), summing to 72 s.", "BoltzTraP2, band interpolation and Boltzmann transport (23 atoms, 4 bands, 101 irreducible k-points): 4 s on 4 vCPUs (Intel Xeon).", "Together these used 19 vCPU-minutes."]}}